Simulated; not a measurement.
{"material": "P4₂/mnm SnO₂(101) on Cm ScAl₃N₄(010) [wurtzite (11-20)]", "family": "junctions of semiconductors and insulators", "design": {"substrate": "ScAl3N4", "film": "SnO2", "fit": 1}, "method": "One abrupt interface between two stoichiometric slabs in vacuum, at 0 K, with the film strained to the substrate. Indices are on the axes of each space group's standard setting. Each crystal was relaxed beforehand in r²SCAN+rVV10 in VASP. The learned potential PET-MAD ranked its faces and endings, and with D3 chose the arrangement, and but for magnetic metals and some other magnets set the film's thinning and inner displacements and each slab's far face, which DFT holds as they are. r²SCAN+rVV10 in our DFT code (PAW, 480 eV, dipole correction) relaxed up to 6 Å on each side of the interface, and the same atoms of each slab alone, for up to three pairs of endings. The values are those of the pair with the highest work of separation less the cost of its two cuts, which is the potential's less what the bare slabs gain in DFT. Band edges are those of the unstrained bulk crystals in HSE06, plus any spin–orbit shift from r²SCAN in VASP, lined up by the atoms' potentials in each slab's middle, and followed to the interface along any field there.", "check_against_measurements": {"summary": "The valence offsets were compared with published measurements on 103 pairs, whatever face was measured, and the conduction offsets on 40, many of them derived from measured gaps. They were 0.91 and 0.93 eV off (root mean square). Half of the valence offsets were within 0.38 eV, but 19 missed by over 1 eV, and the worst by 3.9 eV. Sorted afterwards, those with a face that is said to be made neutral by a partly filled plane, or with a warning of a field, did no better than predicting no change, and those with a gap of over 6 eV were about 1.2 eV off. The work and the dipole are unchecked. About a fifth of the library was added after this comparison: most of its magnets, ordered alloys and semimetals, every crystal of over 24 atoms, and those with Pr, Nd or a noble gas.", "properties": {"valence offset": {"bar": "missed, with a mean error in a change of 0.92 eV, against a bar of 0.35 and 1.76 for predicting no change", "least_change_taken_as_resolved": "0.95 eV"}, "conduction offset": {"bar": "missed, with a mean error in a change of 0.70 eV, against a bar of 0.35 and 1.42 for predicting no change", "least_change_taken_as_resolved": "0.95 eV"}}}, "known_limit": "Our DFT code often warns that a k-mesh, which is shifted off Γ, lacks the crystal's symmetry. For 107 bulk crystals with that warning, the HSE06 gaps were within 0.1 eV of VASP's. Its effect on the slabs is untested.", "warnings": ["ScAl₃N₄ is a small ordered cell, which stands for a crystal whose mixed atoms are usually disordered. Its gap and band edges may differ from a random one's by a few tenths of an eV.", "Nothing tests how far the two crystals would react in time, or whether this interface could be grown. Other faces, endings or oxygen contents can give very different values."], "caution": "Some of these results are doubtful; see the notes after them.", "substrate": {"formula": "ScAl3N4", "space_group": "Cm", "lattice_lengths_A": [11.554, 3.202, 5.592], "face": "(010)", "cells_in_the_ending": 1, "outer_planes_before_relaxing": "ScAl₃N₄, ScAl₃N₄ at 1.6 Å", "on_the_relaxed_bare_face": "each element's outermost atom lies at a depth of 0.0 Å for Sc, 0.1 Å for N and 0.4 Å for Al", "hse06_gap_eV": 5.04, "r2scan_rvv10_gap_without_spin_orbit_coupling_eV": 4.23, "spin_orbit_coupling_included": false, "bare_ionisation_energy_eV": 6.02, "bare_electron_affinity_eV": 0.98}, "film": {"formula": "SnO2", "space_group": "P4_2/mnm", "lattice_lengths_A": [4.752, 4.752, 3.205], "face": "(101)", "cells_in_the_ending": 1, "outer_planes_before_relaxing": "O₂, Sn₂ at 0.8 Å, O₂ at 1.6 Å, O₂ at 2.7 Å", "on_the_relaxed_bare_face": "each element's outermost atom lies at a depth of 0.0 Å for O and 0.9 Å for Sn", "note": "The lattice lengths are the unstrained crystal's, and the bare levels the strained film's.", "hse06_gap_eV": 2.85, "r2scan_rvv10_gap_without_spin_orbit_coupling_eV": 1.75, "spin_orbit_coupling_included": true, "bare_ionisation_energy_eV": 8.63, "bare_electron_affinity_eV": 5.78}, "fit": "4 cells of SnO₂(101) on 2 of ScAl₃N₄(010), with [12-1] along [001], in 113.1 Å² and 360 atoms; the film is strained by +4.1% and −0.3% in the plane and −1.3% along its normal", "values": {"valence_offset_eV": -0.77, "conduction_offset_eV": -2.96, "work_of_separation_J_per_m2": 2.58, "shortest_distance_across_A": 1.72, "interface_dipole_eV": 1.84, "alignment": "staggered (type II), with the lower conduction edge in SnO₂ and the higher valence edge in ScAl₃N₄"}, "standard_errors": {}, "definitions": {"valence_offset_eV": "The film's valence edge less the substrate's.", "conduction_offset_eV": "The film's conduction edge less the substrate's.", "work_of_separation_J_per_m2": "The energy to part the interface into two relaxed slabs, with the film still strained.", "shortest_distance_across_A": "The shortest distance between an atom of the substrate and one of the film.", "interface_dipole_eV": "How far joining raises the film's levels against the substrate's, from where a common vacuum level puts them."}, "search": ["the learned potential PET-MAD, with D3's dispersion, relaxed 32 placings, and has a work of separation of 2.64 J/m² for this one", "ScAl₃N₄ ends, before relaxing and in one cell of its face, in ScAl₃N₄, ScAl₃N₄ at 1.6 Å", "SnO₂ ends, before relaxing and in one cell of its face, in O₂, Sn₂ at 0.8 Å, O₂ at 1.6 Å, O₂ at 2.7 Å", "ScAl₃N₄'s indices are on its ordered cell's axes, and its (010) is the (11-20) face of its parent wurtzite"], "other_endings": [], "bonding": "shortest distance across 1.72 Å (O–Al, the film's atom first); contacts within 1.17 times their covalent radii and 0.7 Å of both atoms' shortest: O–Al 5.3 per nm² at 1.72–1.88 Å, O–Sc 1.8 per nm² at 1.97–2.03 Å, Sn–N 6.2 per nm² at 2.05–2.21 Å", "structure": {"cell_A": [[-11.184, 0.0, 0.0], [-5.592, -10.111, 0.0], [0.0, 0.0, 50.4]], "symbols": "Sc Al Al Al N N N N Sc Al Al Al N N N N Sc Al Al Al N N N N Sc Al Al Al N N N N Sc Al Al Al N N N N Sc Al Al Al N N N N Sc Al Al Al N N N N Sc Al Al Al N N N N Sc Al Al Al N N N N Sc Al Al Al N N N N Sc Al Al Al N N N N Sc Al Al Al N N N N Sc Al Al Al N N N N Sc Al Al Al N N N N Sc Al Al Al N N N N Sc Al Al Al N N N N Sc Al Al Al N N N N Sc Al Al Al N N N N Sc Al Al Al N N N N Sc Al Al Al N N N N Sc Al Al Al N N N N Sc Al Al Al N N N N Sc Al Al Al N N N N Sc Al Al Al N N N N O O Sn Sn O O O O Sn Sn O O O O Sn Sn O O O O Sn Sn O O O O Sn Sn O O O O Sn Sn O O O O Sn Sn O O O O Sn Sn O O O O Sn Sn O O O O Sn Sn O O O O Sn Sn O O O O Sn Sn O O O O Sn Sn O O O O Sn Sn O O O O Sn Sn O O O O Sn Sn O O O O Sn Sn O O O O Sn Sn O O O O Sn Sn O O O O Sn Sn O O O O Sn Sn O O O O Sn Sn O O O O Sn Sn O O O O Sn Sn O O O O Sn Sn O O O O Sn Sn O O O O Sn Sn O O O O Sn Sn O O", "substrate_atoms": 192, "positions_from_the_learned_potential_A": [[-8.47, -5.12, 7.0], [-6.7, -7.4, 7.58], [-8.17, -9.98, 7.45], [-6.78, -2.45, 7.48], [-6.54, -5.64, 7.28], [-8.33, -8.18, 7.36], [-6.63, -0.71, 7.08], [-8.41, -3.18, 7.36], [-11.16, -0.05, 8.67], [-9.32, -2.51, 8.81], [-11.2, -5.01, 8.77], [-9.35, -7.56, 8.82], [-9.18, -0.6, 8.81], [-11.18, -3.05, 8.83], [-9.46, -5.7, 8.69], [-11.18, -8.08, 8.87], [-8.41, -5.07, 10.35], [-6.5, -7.5, 10.46], [-8.34, -10.08, 10.42], [-6.55, -2.51, 10.44], [-6.41, -5.59, 10.42], [-8.36, -8.1, 10.42], [-6.6, -0.63, 10.35], [-8.4, -2.99, 10.44], [-11.18, -0.0, 12.0], [-9.28, -2.43, 12.0], [-11.15, -5.0, 12.0], [-9.32, -7.57, 12.0], [-9.19, -0.53, 12.0], [-11.14, -3.04, 12.0], [-9.43, -5.7, 12.0], [-11.18, -8.03, 12.0], [-8.39, -5.06, 13.6], [-6.48, -7.49, 13.6], [-8.35, -10.06, 13.6], [-6.53, -2.51, 13.6], [-6.39, -5.58, 13.6], [-8.35, -8.1, 13.6], [-6.63, -0.64, 13.6], [-8.39, -2.98, 13.6], [-11.18, -0.0, 15.21], [-9.28, -2.43, 15.21], [-11.15, -5.0, 15.21], [-9.32, -7.57, 15.21], [-9.19, -0.53, 15.21], [-11.14, -3.04, 15.21], [-9.43, -5.7, 15.21], [-11.18, -8.03, 15.21], [-8.39, -5.06, 16.81], [-6.48, -7.49, 16.81], [-8.35, -10.06, 16.81], [-6.53, -2.51, 16.81], [-6.39, -5.58, 16.81], [-8.35, -8.1, 16.81], [-6.63, -0.64, 16.81], [-8.39, -2.98, 16.81], [-11.18, -0.0, 18.41], [-9.28, -2.43, 18.41], [-11.15, -5.0, 18.41], [-9.32, -7.57, 18.41], [-9.19, -0.53, 18.41], [-11.14, -3.04, 18.41], [-9.43, -5.7, 18.41], [-11.18, -8.03, 18.41], [-8.39, -5.05, 20.01], [-6.52, -7.5, 19.96], [-8.34, -10.09, 20.02], [-6.52, -2.49, 20.01], [-6.41, -5.58, 19.97], [-8.38, -8.12, 19.99], [-6.62, -0.63, 20.04], [-8.38, -2.97, 19.98], [-0.04, -0.02, 21.76], [-9.27, -2.4, 21.55], [-11.15, -5.01, 21.54], [-9.37, -7.59, 21.57], [-9.2, -0.5, 21.64], [-11.11, -3.06, 21.58], [-9.42, -5.71, 21.64], [-11.21, -8.07, 21.57], [-8.38, -4.98, 23.2], [-6.61, -7.58, 23.1], [-2.81, -0.07, 23.27], [-6.48, -2.41, 23.23], [-6.48, -5.67, 23.07], [-8.48, -8.21, 23.17], [-6.56, -0.53, 23.37], [-8.31, -2.91, 23.08], [-0.18, -0.04, 25.08], [-9.19, -2.42, 24.66], [-11.05, -5.12, 24.56], [-9.56, -7.59, 24.63], [-9.32, -0.57, 24.89], [-10.92, -3.22, 24.7], [-9.33, -5.77, 24.87], [-11.46, -7.9, 24.79], [-2.88, -5.12, 7.0], [-12.29, -7.4, 7.58], [-13.76, -9.98, 7.45], [-12.37, -2.45, 7.48], [-12.13, -5.64, 7.28], [-13.92, -8.18, 7.36], [-1.04, -0.71, 7.08], [-2.81, -3.18, 7.36], [-5.57, -0.05, 8.67], [-3.72, -2.51, 8.81], [-5.61, -5.01, 8.77], [-14.95, -7.56, 8.82], [-3.59, -0.6, 8.81], [-5.59, -3.05, 8.83], [-3.86, -5.7, 8.69], [-5.59, -8.08, 8.87], [-2.82, -5.07, 10.35], [-12.09, -7.5, 10.46], [-13.94, -10.08, 10.42], [-12.14, -2.51, 10.44], [-12.0, -5.59, 10.42], [-13.96, -8.1, 10.42], [-1.01, -0.63, 10.35], [-2.81, -2.99, 10.44], [-5.59, -0.0, 12.0], [-3.69, -2.43, 12.0], [-5.56, -5.0, 12.0], [-14.91, -7.57, 12.0], [-3.59, -0.53, 12.0], [-5.55, -3.04, 12.0], [-3.83, -5.7, 12.0], [-5.59, -8.03, 12.0], [-13.98, -5.06, 13.6], [-12.07, -7.49, 13.6], [-13.94, -10.06, 13.6], [-12.12, -2.51, 13.6], [-11.98, -5.58, 13.6], [-13.94, -8.1, 13.6], [-1.04, -0.64, 13.6], [-2.79, -2.98, 13.6], [-5.59, -0.0, 15.21], [-3.69, -2.43, 15.21], [-5.56, -5.0, 15.21], [-14.91, -7.57, 15.21], [-3.59, -0.53, 15.21], [-5.55, -3.04, 15.21], [-3.83, -5.7, 15.21], [-5.59, -8.03, 15.21], [-13.98, -5.06, 16.81], [-12.07, -7.49, 16.81], [-13.94, -10.06, 16.81], [-12.12, -2.51, 16.81], [-11.98, -5.58, 16.81], [-13.94, -8.1, 16.81], [-1.04, -0.64, 16.81], [-2.79, -2.98, 16.81], [-5.59, -0.0, 18.41], [-3.69, -2.43, 18.41], [-5.56, -5.0, 18.41], [-14.91, -7.57, 18.41], [-3.59, -0.53, 18.41], [-5.55, -3.04, 18.41], [-3.83, -5.7, 18.41], [-5.59, -8.03, 18.41], [-13.99, -5.08, 20.04], [-12.09, -7.51, 19.99], [-13.95, -10.06, 20.03], [-12.11, -2.5, 20.01], [-12.0, -5.6, 19.97], [-13.96, -8.1, 19.98], [-1.0, -0.63, 20.06], [-2.77, -3.0, 19.95], [-5.57, -0.03, 21.68], [-3.66, -2.49, 21.54], [-5.57, -5.01, 21.56], [-15.0, -7.6, 21.54], [-3.58, -0.6, 21.61], [-5.54, -3.03, 21.6], [-3.86, -5.72, 21.66], [-5.66, -8.07, 21.51], [-14.01, -5.25, 23.35], [-12.19, -7.55, 23.12], [-13.93, -10.06, 23.28], [-12.08, -2.61, 23.22], [-12.02, -5.64, 23.08], [-14.02, -8.1, 23.1], [-1.08, -0.77, 23.38], [-2.72, -3.21, 23.02], [-11.13, -9.98, 25.23], [-3.65, -2.69, 24.5], [-5.66, -5.08, 24.61], [-15.12, -7.72, 24.59], [-3.79, -0.86, 24.7], [-5.44, -3.22, 24.67], [-4.02, -5.86, 24.99], [-5.64, -8.3, 24.44], [-4.7, -1.66, 43.4], [-3.82, -4.47, 43.33], [-6.44, -1.2, 42.51], [-3.27, -2.69, 42.52], [-12.66, -3.62, 41.84], [-2.4, -0.78, 41.84], [-3.83, -3.27, 40.66], [-5.69, -1.03, 40.64], [-5.74, -3.01, 39.96], [-13.37, -4.24, 39.95], [-3.39, -0.18, 39.13], [-1.54, -2.42, 39.16], [-2.99, -4.89, 38.14], [-4.84, -2.64, 38.12], [-4.86, -4.59, 37.33], [-4.16, -0.79, 37.33], [-2.54, -1.75, 36.52], [-9.08, -9.05, 36.54], [-4.91, -1.42, 35.52], [-3.97, -4.23, 35.5], [-6.78, -1.11, 34.71], [-3.29, -2.38, 34.71], [-12.85, -3.33, 33.9], [-2.61, -0.52, 33.91], [-4.04, -3.0, 32.89], [-5.89, -0.75, 32.88], [-5.91, -2.69, 32.09], [-2.41, -3.96, 32.09], [-9.18, -9.97, 31.28], [-1.74, -2.1, 31.29], [-3.19, -4.54, 30.29], [-5.06, -2.29, 30.23], [-5.06, -4.22, 29.5], [-4.31, -0.51, 29.47], [-2.66, -1.4, 28.69], [-12.3, -3.74, 28.67], [-4.89, -1.09, 27.49], [-4.56, -3.9, 27.52], [-4.46, -5.99, 27.02], [-3.04, -1.27, 26.7], [-2.43, -2.97, 25.89], [-7.23, -10.05, 26.47], [-13.09, -6.71, 43.4], [-12.21, -9.52, 43.33], [-3.64, -6.26, 42.51], [-11.66, -7.74, 42.52], [-9.86, -8.67, 41.84], [-10.79, -5.83, 41.84], [-12.22, -8.32, 40.66], [-14.08, -6.09, 40.64], [-14.12, -8.06, 39.96], [-10.57, -9.29, 39.95], [-11.78, -5.23, 39.13], [-9.92, -7.47, 39.16], [-11.38, -9.95, 38.14], [-13.23, -7.7, 38.12], [-13.25, -9.64, 37.33], [-12.55, -5.85, 37.33], [-10.92, -6.81, 36.52], [-11.87, -4.0, 36.54], [-13.3, -6.47, 35.52], [-12.35, -9.28, 35.5], [-3.99, -6.17, 34.71], [-11.68, -7.43, 34.71], [-10.05, -8.39, 33.9], [-11.0, -5.58, 33.91], [-12.43, -8.05, 32.89], [-14.28, -5.81, 32.88], [-14.3, -7.75, 32.09], [-10.8, -9.01, 32.09], [-11.97, -4.91, 31.28], [-10.13, -7.16, 31.29], [-11.5, -9.65, 30.26], [-13.36, -7.41, 30.31], [-13.36, -9.36, 29.54], [-12.76, -5.59, 29.47], [-11.2, -6.59, 28.55], [-9.09, -8.81, 28.78], [-13.74, -6.18, 27.77], [-12.47, -9.02, 27.69], [-6.16, -2.76, 26.68], [-12.31, -7.24, 26.72], [-9.4, -8.53, 26.07], [-11.91, -5.33, 26.07], [-8.89, -4.19, 43.4], [-8.01, -7.0, 43.33], [-10.63, -3.73, 42.51], [-7.46, -5.21, 42.52], [-5.67, -6.14, 41.84], [-6.59, -3.31, 41.84], [-8.03, -5.8, 40.66], [-9.88, -3.56, 40.64], [-9.93, -5.54, 39.96], [-6.38, -6.77, 39.95], [-7.59, -2.7, 39.13], [-5.73, -4.95, 39.16], [-7.19, -7.42, 38.14], [-9.03, -5.17, 38.12], [-9.05, -7.11, 37.33], [-8.36, -3.32, 37.33], [-6.73, -4.28, 36.52], [-7.68, -1.47, 36.54], [-9.11, -3.95, 35.52], [-8.16, -6.75, 35.5], [-10.98, -3.64, 34.71], [-7.48, -4.9, 34.71], [-5.86, -5.86, 33.9], [-6.81, -3.05, 33.91], [-8.23, -5.53, 32.89], [-10.08, -3.28, 32.88], [-10.1, -5.22, 32.09], [-6.61, -6.48, 32.09], [-7.78, -2.38, 31.28], [-5.93, -4.63, 31.29], [-7.35, -7.14, 30.26], [-9.2, -4.88, 30.25], [-9.32, -6.85, 29.52], [-8.65, -3.03, 29.37], [-6.95, -3.68, 28.43], [-5.05, -6.13, 28.9], [-9.7, -3.92, 27.73], [-8.36, -6.48, 27.81], [-7.85, -8.34, 27.22], [-8.45, -4.99, 26.56], [-6.48, -5.41, 26.15], [-8.05, -3.21, 25.8], [-6.1, -9.24, 43.4], [-10.81, -1.94, 43.33], [-7.84, -8.79, 42.51], [-10.26, -0.16, 42.52], [-8.46, -1.09, 41.84], [-14.98, -8.36, 41.84], [-10.82, -0.74, 40.66], [-7.09, -8.61, 40.64], [-1.54, -0.48, 39.96], [-9.18, -1.71, 39.95], [-4.79, -7.76, 39.13], [-14.12, -10.0, 39.16], [-9.98, -2.37, 38.14], [-0.65, -0.12, 38.12], [-11.85, -2.06, 37.33], [-5.56, -8.38, 37.33], [-15.12, -9.33, 36.52], [-4.88, -6.53, 36.54], [-6.31, -9.0, 35.52], [-10.96, -1.7, 35.5], [-8.18, -8.69, 34.71], [-15.87, -9.96, 34.71], [-8.65, -0.8, 33.9], [-15.19, -8.11, 33.91], [-11.03, -0.47, 32.89], [-7.29, -8.33, 32.88], [-1.71, -0.16, 32.09], [-9.4, -1.43, 32.09], [-4.98, -7.44, 31.28], [-14.32, -9.69, 31.29], [-10.19, -2.1, 30.3], [-6.38, -9.92, 30.19], [-12.0, -1.79, 29.44], [-5.57, -8.13, 29.47], [-15.1, -9.04, 28.58], [-8.12, -1.14, 28.54], [-5.95, -7.97, 27.48], [-11.21, -1.6, 27.53], [-11.59, -3.43, 26.79], [-14.14, -10.1, 26.82], [-6.93, -1.0, 26.05], [-14.19, -8.16, 26.03]], "relaxed_positions_A": [[-8.47, -5.12, 7.0], [-6.7, -7.4, 7.58], [-8.17, -9.98, 7.45], [-6.78, -2.45, 7.48], [-6.54, -5.64, 7.28], [-8.33, -8.18, 7.36], [-6.63, -0.71, 7.08], [-8.41, -3.18, 7.36], [-11.16, -0.05, 8.67], [-9.32, -2.51, 8.81], [-11.2, -5.01, 8.77], [-9.35, -7.56, 8.82], [-9.18, -0.6, 8.81], [-11.18, -3.05, 8.83], [-9.46, -5.7, 8.69], [-11.18, -8.08, 8.87], [-8.41, -5.07, 10.35], [-6.5, -7.5, 10.46], [-8.34, -10.08, 10.42], [-6.55, -2.51, 10.44], [-6.41, -5.59, 10.42], [-8.36, -8.1, 10.42], [-6.6, -0.63, 10.35], [-8.4, -2.99, 10.44], [-11.18, -0.0, 12.0], [-9.28, -2.43, 12.0], [-11.15, -5.0, 12.0], [-9.32, -7.57, 12.0], [-9.19, -0.53, 12.0], [-11.14, -3.04, 12.0], [-9.43, -5.7, 12.0], [-11.18, -8.03, 12.0], [-8.39, -5.06, 13.6], [-6.48, -7.49, 13.6], [-8.35, -10.06, 13.6], [-6.53, -2.51, 13.6], [-6.39, -5.58, 13.6], [-8.35, -8.1, 13.6], [-6.63, -0.64, 13.6], [-8.39, -2.98, 13.6], [-11.18, -0.0, 15.21], [-9.28, -2.43, 15.21], [-11.15, -5.0, 15.21], [-9.32, -7.57, 15.21], [-9.19, -0.53, 15.21], [-11.14, -3.04, 15.21], [-9.43, -5.7, 15.21], [-11.18, -8.03, 15.21], [-8.39, -5.06, 16.81], [-6.48, -7.49, 16.81], [-8.35, -10.06, 16.81], [-6.53, -2.51, 16.81], [-6.39, -5.58, 16.81], [-8.35, -8.1, 16.81], [-6.63, -0.64, 16.81], [-8.39, -2.98, 16.81], [-11.18, -0.0, 18.41], [-9.28, -2.43, 18.41], [-11.15, -5.0, 18.41], [-9.32, -7.57, 18.41], [-9.19, -0.53, 18.41], [-11.14, -3.04, 18.41], [-9.43, -5.7, 18.41], [-11.18, -8.03, 18.41], [-8.4, -5.06, 20.02], [-6.51, -7.5, 19.97], [-8.34, -10.08, 20.02], [-6.52, -2.5, 20.0], [-6.41, -5.58, 19.98], [-8.38, -8.11, 20.0], [-6.62, -0.62, 20.04], [-8.38, -2.98, 19.98], [-0.04, -0.03, 21.76], [-9.26, -2.4, 21.56], [-11.15, -5.01, 21.55], [-9.36, -7.59, 21.58], [-9.2, -0.5, 21.65], [-11.12, -3.05, 21.59], [-9.42, -5.7, 21.66], [-11.21, -8.07, 21.58], [-8.38, -4.99, 23.22], [-6.59, -7.58, 23.12], [-2.81, -0.06, 23.27], [-6.48, -2.41, 23.24], [-6.48, -5.66, 23.09], [-8.48, -8.2, 23.18], [-6.57, -0.52, 23.38], [-8.31, -2.92, 23.09], [-0.19, -0.04, 25.09], [-9.19, -2.42, 24.67], [-11.07, -5.12, 24.57], [-9.56, -7.59, 24.64], [-9.33, -0.58, 24.9], [-10.92, -3.22, 24.71], [-9.35, -5.77, 24.89], [-11.45, -7.91, 24.8], [-2.88, -5.12, 7.0], [-12.29, -7.4, 7.58], [-13.76, -9.98, 7.45], [-12.37, -2.45, 7.48], [-12.13, -5.64, 7.28], [-13.92, -8.18, 7.36], [-1.04, -0.71, 7.08], [-2.81, -3.18, 7.36], [-5.57, -0.05, 8.67], [-3.72, -2.51, 8.81], [-5.61, -5.01, 8.77], [-14.95, -7.56, 8.82], [-3.59, -0.6, 8.81], [-5.59, -3.05, 8.83], [-3.86, -5.7, 8.69], [-5.59, -8.08, 8.87], [-2.82, -5.07, 10.35], [-12.09, -7.5, 10.46], [-13.94, -10.08, 10.42], [-12.14, -2.51, 10.44], [-12.0, -5.59, 10.42], [-13.96, -8.1, 10.42], [-1.01, -0.63, 10.35], [-2.81, -2.99, 10.44], [-5.59, -0.0, 12.0], [-3.69, -2.43, 12.0], [-5.56, -5.0, 12.0], [-14.91, -7.57, 12.0], [-3.59, -0.53, 12.0], [-5.55, -3.04, 12.0], [-3.83, -5.7, 12.0], [-5.59, -8.03, 12.0], [-13.98, -5.06, 13.6], [-12.07, -7.49, 13.6], [-13.94, -10.06, 13.6], [-12.12, -2.51, 13.6], [-11.98, -5.58, 13.6], [-13.94, -8.1, 13.6], [-1.04, -0.64, 13.6], [-2.79, -2.98, 13.6], [-5.59, -0.0, 15.21], [-3.69, -2.43, 15.21], [-5.56, -5.0, 15.21], [-14.91, -7.57, 15.21], [-3.59, -0.53, 15.21], [-5.55, -3.04, 15.21], [-3.83, -5.7, 15.21], [-5.59, -8.03, 15.21], [-13.98, -5.06, 16.81], [-12.07, -7.49, 16.81], [-13.94, -10.06, 16.81], [-12.12, -2.51, 16.81], [-11.98, -5.58, 16.81], [-13.94, -8.1, 16.81], [-1.04, -0.64, 16.81], [-2.79, -2.98, 16.81], [-5.59, -0.0, 18.41], [-3.69, -2.43, 18.41], [-5.56, -5.0, 18.41], [-14.91, -7.57, 18.41], [-3.59, -0.53, 18.41], [-5.55, -3.04, 18.41], [-3.83, -5.7, 18.41], [-5.59, -8.03, 18.41], [-13.99, -5.09, 20.05], [-12.09, -7.51, 19.99], [-13.95, -10.05, 20.03], [-12.11, -2.5, 20.0], [-11.99, -5.6, 19.98], [-13.96, -8.09, 19.99], [-1.0, -0.63, 20.06], [-2.77, -3.01, 19.96], [-5.57, -0.04, 21.68], [-3.66, -2.49, 21.55], [-5.57, -5.0, 21.57], [-15.0, -7.6, 21.55], [-3.57, -0.6, 21.61], [-5.54, -3.03, 21.61], [-3.86, -5.71, 21.68], [-5.66, -8.08, 21.52], [-14.01, -5.25, 23.36], [-12.19, -7.55, 23.12], [-13.94, -10.05, 23.28], [-12.08, -2.61, 23.23], [-12.01, -5.64, 23.09], [-14.02, -8.09, 23.11], [-1.08, -0.77, 23.39], [-2.71, -3.21, 23.04], [-11.16, -10.0, 25.21], [-3.64, -2.68, 24.52], [-5.66, -5.08, 24.62], [-15.12, -7.72, 24.61], [-3.78, -0.85, 24.71], [-5.44, -3.21, 24.68], [-4.02, -5.87, 25.03], [-5.65, -8.28, 24.49], [-4.69, -1.66, 43.41], [-3.81, -4.47, 43.34], [-6.43, -1.2, 42.52], [-3.26, -2.69, 42.53], [-12.65, -3.62, 41.85], [-2.39, -0.78, 41.85], [-3.82, -3.27, 40.67], [-5.68, -1.03, 40.65], [-5.73, -3.01, 39.96], [-13.36, -4.24, 39.96], [-3.38, -0.18, 39.14], [-1.53, -2.42, 39.17], [-2.98, -4.89, 38.15], [-4.83, -2.64, 38.13], [-4.85, -4.59, 37.34], [-4.15, -0.79, 37.34], [-2.53, -1.75, 36.53], [-9.07, -9.05, 36.55], [-4.9, -1.42, 35.52], [-3.96, -4.22, 35.51], [-6.77, -1.11, 34.72], [-3.28, -2.37, 34.72], [-12.84, -3.33, 33.91], [-2.6, -0.52, 33.92], [-4.03, -3.0, 32.9], [-5.88, -0.75, 32.89], [-5.9, -2.69, 32.1], [-2.4, -3.96, 32.1], [-9.17, -9.97, 31.29], [-1.73, -2.1, 31.3], [-3.19, -4.54, 30.3], [-5.04, -2.29, 30.25], [-5.06, -4.2, 29.51], [-4.3, -0.51, 29.47], [-2.65, -1.39, 28.69], [-12.3, -3.74, 28.68], [-4.9, -1.1, 27.52], [-4.56, -3.91, 27.53], [-4.48, -6.0, 27.04], [-3.06, -1.22, 26.7], [-2.42, -2.94, 25.93], [-7.21, -10.05, 26.53], [-13.08, -6.71, 43.41], [-12.2, -9.52, 43.34], [-3.64, -6.26, 42.52], [-11.65, -7.74, 42.53], [-9.85, -8.67, 41.85], [-10.78, -5.83, 41.85], [-12.21, -8.32, 40.67], [-14.07, -6.09, 40.65], [-14.12, -8.06, 39.96], [-10.56, -9.29, 39.96], [-11.77, -5.23, 39.14], [-9.91, -7.47, 39.17], [-11.37, -9.95, 38.15], [-13.22, -7.7, 38.13], [-13.24, -9.64, 37.34], [-12.54, -5.85, 37.34], [-10.92, -6.81, 36.53], [-11.87, -4.0, 36.55], [-13.29, -6.47, 35.52], [-12.34, -9.28, 35.51], [-3.98, -6.17, 34.72], [-11.67, -7.43, 34.72], [-10.04, -8.39, 33.91], [-10.99, -5.58, 33.92], [-12.42, -8.05, 32.9], [-14.27, -5.81, 32.89], [-14.29, -7.75, 32.1], [-10.79, -9.01, 32.1], [-11.96, -4.91, 31.29], [-10.12, -7.16, 31.3], [-11.5, -9.65, 30.28], [-13.35, -7.4, 30.32], [-13.35, -9.36, 29.54], [-12.76, -5.59, 29.47], [-11.19, -6.59, 28.56], [-9.07, -8.8, 28.79], [-13.75, -6.2, 27.78], [-12.47, -9.02, 27.71], [-6.16, -2.76, 26.69], [-12.33, -7.25, 26.72], [-9.37, -8.52, 26.08], [-11.93, -5.33, 26.08], [-8.88, -4.19, 43.41], [-8.0, -6.99, 43.34], [-10.63, -3.73, 42.52], [-7.45, -5.21, 42.53], [-5.66, -6.14, 41.85], [-6.59, -3.31, 41.85], [-8.02, -5.8, 40.67], [-9.87, -3.56, 40.65], [-9.92, -5.54, 39.96], [-6.37, -6.76, 39.96], [-7.58, -2.7, 39.14], [-5.72, -4.95, 39.17], [-7.18, -7.42, 38.15], [-9.02, -5.17, 38.13], [-9.05, -7.11, 37.34], [-8.35, -3.32, 37.34], [-6.72, -4.28, 36.53], [-7.67, -1.47, 36.55], [-9.1, -3.95, 35.52], [-8.15, -6.75, 35.51], [-10.97, -3.64, 34.72], [-7.47, -4.9, 34.72], [-5.85, -5.86, 33.91], [-6.8, -3.05, 33.92], [-8.22, -5.53, 32.9], [-10.07, -3.28, 32.89], [-10.09, -5.22, 32.1], [-6.6, -6.48, 32.1], [-7.77, -2.38, 31.29], [-5.92, -4.63, 31.3], [-7.34, -7.15, 30.29], [-9.19, -4.87, 30.27], [-9.32, -6.85, 29.52], [-8.66, -3.03, 29.37], [-6.95, -3.66, 28.45], [-5.05, -6.13, 28.94], [-9.71, -3.93, 27.74], [-8.33, -6.46, 27.84], [-7.83, -8.32, 27.22], [-8.47, -4.99, 26.57], [-6.48, -5.39, 26.16], [-8.06, -3.2, 25.82], [-6.09, -9.24, 43.41], [-10.8, -1.94, 43.34], [-7.83, -8.79, 42.52], [-10.25, -0.16, 42.53], [-8.46, -1.09, 41.85], [-14.97, -8.36, 41.85], [-10.81, -0.74, 40.67], [-7.08, -8.61, 40.65], [-1.53, -0.48, 39.96], [-9.17, -1.71, 39.96], [-4.78, -7.76, 39.14], [-14.11, -10.0, 39.17], [-9.97, -2.37, 38.15], [-0.64, -0.12, 38.13], [-11.84, -2.06, 37.34], [-5.55, -8.38, 37.34], [-15.11, -9.33, 36.53], [-4.88, -6.53, 36.55], [-6.3, -9.0, 35.52], [-10.95, -1.7, 35.51], [-8.17, -8.69, 34.72], [-15.86, -9.96, 34.72], [-8.64, -0.8, 33.91], [-15.18, -8.11, 33.92], [-11.02, -0.47, 32.9], [-7.28, -8.33, 32.89], [-1.71, -0.16, 32.1], [-9.39, -1.43, 32.1], [-4.97, -7.44, 31.29], [-14.31, -9.69, 31.3], [-10.19, -2.1, 30.32], [-6.36, -9.92, 30.21], [-11.99, -1.78, 29.44], [-5.57, -8.12, 29.48], [-15.11, -9.03, 28.59], [-8.13, -1.14, 28.56], [-5.93, -7.95, 27.49], [-11.17, -1.6, 27.56], [-11.6, -3.41, 26.79], [-14.14, -10.11, 26.83], [-6.93, -1.0, 26.09], [-14.16, -8.19, 26.02]], "largest_force_eV_per_A": 0.049}, "notes_on_the_results": {"warnings": ["The joined cell has rearranged, moving an atom of Sn in SnO₂ by 2.1 Å, and another search could end elsewhere.", "The crystals have begun to react or mix, and the values include that. These atoms have lost at least half of their shortest bonds to their own crystal, and are bonded to the other: 1 O of SnO₂ (from Sn to Al)."]}, "run_times": ["structure search with the learned potential PET-MAD and D3 (360 atoms): 1,415 s on 16 vCPUs (AMD EPYC).", "r²SCAN+rVV10 potentials and edges of a bulk crystal in our DFT code, 2 runs (6 to 8 atoms): 4 to 6 s each on 16 vCPUs (AMD EPYC, Intel Xeon).", "HSE06 band edges of a bulk crystal in our DFT code, 2 runs (6 to 8 atoms): 5 to 8 s each on 16 vCPUs (AMD EPYC).", "r²SCAN+rVV10 relaxation of a slab in our DFT code, 3 runs (168 to 360 atoms): 108 to 1,894 s each on 16 vCPUs (AMD EPYC, Intel Xeon).", "r²SCAN+rVV10 single point of a slab in our DFT code, 3 runs (168 to 360 atoms): 53 to 351 s each on 16 vCPUs (AMD EPYC, Intel Xeon)."]}